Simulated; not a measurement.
{"formula": "Sc5Al2Te2", "space_group": "Cmce", "property": "pair of antisites", "of": {"defect": "Al and Te on each other's sites", "charge": 0}, "method": {"name": "r²SCAN supercell, relaxed in a fixed cell", "program": "dft", "known_error": "It wasn't checked against measurement; in our tests larger cells changed it by up to 0.52 eV, and may change it by more where the two atoms aren't neighbours or leave their sites."}, "notes": ["Two nearby atoms of unlike elements, from among Al, Sc and Te, were exchanged in a ferromagnetic supercell of 54 atoms that repeats every 10.6 Å, and all atoms were relaxed in the fixed cell.", "An element's sites are numbered in the order in which the structure lists them.", "The values leave out spin–orbit coupling.", "The remaining notes are on the crystal's structure and ground state.", "r²SCAN can give a metal moments that are too large, or that the real one lacks, and can choose the wrong order."], "values": {"energy_to_exchange_two_nearby_atoms_eV": 1.24}, "structure": {"cell": {"a": 14.62, "b": 7.487, "c": 7.497}, "sites": [["Sc", "4a", 0, 0, 0], ["Sc", "16g", 0.1276, 0.1666, 0.3321], ["Al", "8f", 0, 0.1279, 0.6255], ["Te", "8d", 0.2054, 0, 0]], "relaxed_in": "r²SCAN", "starting_structure": "a guess, made by putting other elements into another crystal's structure, and relaxing or resizing it with learned potentials"}, "ground_state": {"method": "r²SCAN", "program": "dft", "energy_above_hull_meV_per_atom": 0, "magnetic_order": "ferromagnetic"}, "notes_on_the_results": {"notes": ["The cheapest pair is Al–Te (4.22 Å), whose exchange takes 1.24 eV.", "The mean distance to the atoms that were nearest to each site goes from 2.88 to 2.96 Å with Te on Al's site (8 Sc and 1 Al) and from 3.01 to 2.93 Å with Al on Te's site (7 Sc).", "It changes the crystal's net moment by −3.03 μB.", "A learned potential (PET-OMat) gave DFT its first guesses, and found no other low minimum by pushing the atoms around this pair, leaving aside any in which it goes back. Also relaxed: Al–Te (4.20 Å), at the same energy; Al–Te (4.51 Å), 0.06 eV higher. Further pairs were relaxed only with that potential, which puts Al–Sc1 (2.97 Å), Al–Sc1 (2.94 Å), Al–Sc2 (2.87 Å) and 3 more higher, though it can misrank them."]}, "run_times": {"this_property": ["The learned potential PET-OMat, relaxations of a supercell with an antisite pair (54 atoms, 9 defect positions): 68 s on 16 vCPUs (AMD EPYC).", "r²SCAN relaxation in a fixed cell, 4 runs (54 atoms, 12 k-points, spin-polarised): from 98 s to 2.5 min (both of those: 4 steps) on 16 vCPUs (AMD EPYC), summing to 7.9 min.", "r²SCAN single point, 4 runs (spin-polarised): from 3.5 min (18 atoms, 360 k-points) to 12 min (54 atoms, 120 k-points) on 16 vCPUs, summing to 36 min.", "r²SCAN single point (18 atoms, 36 k-points, spin-polarised): 29 s on 4 vCPUs (AMD EPYC).", "Together these used 12 vCPU-hours.", "Its runs, timed or not, include those on the perfect crystal."]}}